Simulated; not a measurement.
{"formula": "Ca3PtZn8", "space_group": "R-3m", "property": "plasma frequency and Fermi velocity", "method": {"name": "r²SCAN", "program": "The DFT code and BoltzTraP2 26.3.1", "known_error": "In our tests on 28 metals, its plasma frequencies missed the measured ones by 13% in the median and were mostly too high, most of all in the magnets Fe and FeSn, at 1.7 and 2.6 times the measured."}, "notes": ["BoltzTraP2 interpolated the bands from 1794 irreducible k-points. The sums over the Fermi surface are at 300 K, without spin–orbit coupling. The plasma frequency is Drude's, unscreened. All electrons are taken to have one mean free path λ, which isn't calculated. Correlations that make electrons heavier are left out."], "structure": {"cell": {"a": 5.387, "c": 25.79}, "sites": [["Ca", "3a", 0, 0, 0], ["Ca", "6c", 0, 0, 0.1446], ["Pt", "3b", 0, 0, 0.5], ["Zn", "6c", 0, 0, 0.3325], ["Zn", "18h", 0.1656, 0.8344, 0.4152]], "relaxed_in": "r²SCAN", "starting_structure": "a guess, made by putting other elements into another crystal's structure, and relaxing or resizing it with learned potentials"}, "values": {"plasma_frequency_eV": 4.68, "rms_fermi_velocity_1e5_m_per_s": 6.08, "resistivity_times_mean_free_path_1e-16_ohm_m2": 14.8, "lowest_plasma_frequency_eV": 4.67, "highest_plasma_frequency_eV": 4.7, "resistivity_times_mean_free_path_along_best_axis_1e-16_ohm_m2": 14.2, "resistivity_times_mean_free_path_along_worst_axis_1e-16_ohm_m2": 15.1}, "ground_state": {"method": "r²SCAN", "program": "dft", "energy_above_hull_meV_per_atom": 1, "magnetic_order": "none"}, "notes_on_the_results": {"notes": ["The plasma frequency is 4.67 eV in the ab plane and 4.70 along c, with a root mean square of 4.68. On their own k-mesh, these sums have 0.41 states per eV and atom at the Fermi level.", "The resistivity times λ is 15.1 × 10⁻¹⁶ Ω m² in the ab plane and 14.2 along c, with a harmonic mean of 14.8."]}, "run_times": {"this_property": ["r²SCAN single point with band energies (12 atoms, 242 k-points, bands at 48 k-points): 21 s on 4 vCPUs (AMD EPYC).", "r²SCAN single point with band energies, 8 runs (12 atoms, 242 k-points): from 15 s (bands at 132 k-points) to 53 s (bands at 1,794 k-points) on 16 vCPUs (AMD EPYC), summing to 3.7 min.", "BoltzTraP2, band interpolation and Boltzmann transport, 5 runs (12 atoms, 6 bands): from 7 s (48 irreducible k-points) to 21 s (1,794 irreducible k-points) on 4 vCPUs (Intel Xeon), summing to 55 s.", "Together these used 64 vCPU-minutes."]}}